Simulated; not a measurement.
{"series": "Wet etching by OH⁻ with N(CH₃)₄⁺, with 3 further water molecules: MH₂(OH)–M′H₃", "what_changes": "the elements M and M′", "about": "These values are gathered from the members' own records, and the series may have further members that aren't given here. A pair of members is compared in the methods that have both. The methods disagree on it if two put it in opposite orders, each by more than any stated margin, and it's otherwise too close to tell if one is within that margin. Signs are counted likewise. A percentage is null where the mean size is within the margin. Agreement between methods doesn't show that they're right.", "quantities": [{"quantity": "the free-energy barrier at 25 °C, in kJ/mol, as the largest rise from the separate reactants, their complex or an intermediate", "methods_and_checks": ["Each cluster is a free molecule, whose name gives the bond that breaks after a dash, or as atoms 1 and 2 of its SMILES, and one step's rate isn't a film's etch rate. The functionals' values are def2-TZVPD single points by PySCF 2.15.1, in SMD water unless another continuum is named, on B3LYP-D4's structures, which a learned potential proposed, and with B3LYP-D4's vibrations. Any CCSD(T) is Psi4 1.11's DLPNO, with MP2's correction to the basis limit and ωB97M-V's solvation. The separate reactants are the cluster alone, and the etchant with its waters, each at 1 mol/L but for water, which is pure. Every method's barrier is along the path whose top is the lowest found by ωB97M-V, though it may start from a minimum beside that path, and every method's highest free energy is on that same path, which needn't be the lowest by the other methods. These calculations missed their check against measurements. ωB97M-V's barriers are 13 kJ/mol (17%) off on average for molecules in water, and order 49 of 53 clearly different pairs rightly, but its differences are about as far off as the measured ones are large. Against films' etch rates it's 27 kJ/mol (30%) off for Si, Ge and their compounds, and 44 (54%) too low for metals' oxides. It orders only 24 of 35 clear pairs of films rightly, and wrongly makes nitride faster than silica in dilute HF, and Ge slower than Si in H₂O₂.", "Water's own path also runs in such a bath, so a barrier above water's doesn't mean that this etchant slows the step.", "The etchant's parts start together, and the cost of bringing them together from a dilute bath is left out."], "members": [{"member": "SiH₂(OH)–SiH₃", "note": "Associative. Its zero leaves out the coming together of C₄H₁₂N⁺ and OH⁻ from a dilute bath, whose free energy is +6 kJ/mol by ωB97M-V at 1 mol/L, from three waters round each.", "ωB97M-V": 53.2, "PBE0-D3(BJ)": 58.7, "r²SCAN-D4": 56.6, "LC-ωPBE-D3(BJ)": 56.4, "ωB97M-V in C-PCM": 49.9}, {"member": "SiH₂(OH)–GeH₃", "note": "Associative. Its zero leaves out the coming together of C₄H₁₂N⁺ and OH⁻ from a dilute bath, whose free energy is +6 kJ/mol by ωB97M-V at 1 mol/L, from three waters round each.", "ωB97M-V": 50.5, "PBE0-D3(BJ)": 51.7, "r²SCAN-D4": 52.7, "LC-ωPBE-D3(BJ)": 49.2, "ωB97M-V in C-PCM": 53.4}, {"member": "GeH₂(OH)–SiH₃", "note": "Associative. Its zero leaves out the coming together of C₄H₁₂N⁺ and OH⁻ from a dilute bath, whose free energy is +6 kJ/mol by ωB97M-V at 1 mol/L, from three waters round each.", "ωB97M-V": 82.8, "PBE0-D3(BJ)": 85.8, "r²SCAN-D4": 91.2, "LC-ωPBE-D3(BJ)": 98.7, "ωB97M-V in C-PCM": 75.4}, {"member": "GeH₂(OH)–GeH₃", "note": "Associative. Its zero leaves out the coming together of C₄H₁₂N⁺ and OH⁻ from a dilute bath, whose free energy is +6 kJ/mol by ωB97M-V at 1 mol/L, from three waters round each.", "ωB97M-V": 69.6, "PBE0-D3(BJ)": 66.9, "r²SCAN-D4": 64.4, "LC-ωPBE-D3(BJ)": 77.2, "ωB97M-V in C-PCM": 53.2}], "agreement": {"margin": 4.0, "all methods": {"on_each_member's_sign": {"agree": 4, "disagree": 0}, "on_each_pair's_order": {"agree": 3, "disagree": 0, "too_close_to_tell": 3}}, "PBE0-D3(BJ) against ωB97M-V": {"on_each_member's_sign": {"agree": 4, "disagree": 0}, "on_each_pair's_order": {"agree": 5, "disagree": 0, "too_close_to_tell": 1}, "mean_difference": 1.75, "mean_absolute_difference_as_percent_of_the_mean_size": 4.8, "mean_absolute_difference_in_changes_between_members_as_percent_of_their_mean_size": 23.3}, "r²SCAN-D4 against ωB97M-V": {"on_each_member's_sign": {"agree": 4, "disagree": 0}, "on_each_pair's_order": {"agree": 5, "disagree": 0, "too_close_to_tell": 1}, "mean_difference": 2.2, "mean_absolute_difference_as_percent_of_the_mean_size": 7.5, "mean_absolute_difference_in_changes_between_members_as_percent_of_their_mean_size": 37.1}, "LC-ωPBE-D3(BJ) against ωB97M-V": {"on_each_member's_sign": {"agree": 4, "disagree": 0}, "on_each_pair's_order": {"agree": 5, "disagree": 0, "too_close_to_tell": 1}, "mean_difference": 6.35, "mean_absolute_difference_as_percent_of_the_mean_size": 10.9, "mean_absolute_difference_in_changes_between_members_as_percent_of_their_mean_size": 49.4}, "ωB97M-V in C-PCM against ωB97M-V": {"on_each_member's_sign": {"agree": 4, "disagree": 0}, "on_each_pair's_order": {"agree": 3, "disagree": 0, "too_close_to_tell": 3}, "mean_difference": -6.05, "mean_absolute_difference_as_percent_of_the_mean_size": 11.7, "mean_absolute_difference_in_changes_between_members_as_percent_of_their_mean_size": 54.7}}}, {"quantity": "the path's highest free energy above the separate reactants at 25 °C, in kJ/mol", "methods_and_checks": ["Each cluster is a free molecule, whose name gives the bond that breaks after a dash, or as atoms 1 and 2 of its SMILES, and one step's rate isn't a film's etch rate. The functionals' values are def2-TZVPD single points by PySCF 2.15.1, in SMD water unless another continuum is named, on B3LYP-D4's structures, which a learned potential proposed, and with B3LYP-D4's vibrations. Any CCSD(T) is Psi4 1.11's DLPNO, with MP2's correction to the basis limit and ωB97M-V's solvation. The separate reactants are the cluster alone, and the etchant with its waters, each at 1 mol/L but for water, which is pure. Every method's barrier is along the path whose top is the lowest found by ωB97M-V, though it may start from a minimum beside that path, and every method's highest free energy is on that same path, which needn't be the lowest by the other methods. These calculations missed their check against measurements. ωB97M-V's barriers are 13 kJ/mol (17%) off on average for molecules in water, and order 49 of 53 clearly different pairs rightly, but its differences are about as far off as the measured ones are large. Against films' etch rates it's 27 kJ/mol (30%) off for Si, Ge and their compounds, and 44 (54%) too low for metals' oxides. It orders only 24 of 35 clear pairs of films rightly, and wrongly makes nitride faster than silica in dilute HF, and Ge slower than Si in H₂O₂.", "Water's own path also runs in such a bath, so a barrier above water's doesn't mean that this etchant slows the step.", "The etchant's parts start together, and the cost of bringing them together from a dilute bath is left out."], "members": [{"member": "SiH₂(OH)–SiH₃", "ωB97M-V": 30.7, "PBE0-D3(BJ)": 33.6, "r²SCAN-D4": 30.6, "LC-ωPBE-D3(BJ)": 35.7, "ωB97M-V in C-PCM": 24.6}, {"member": "SiH₂(OH)–GeH₃", "ωB97M-V": 27.4, "PBE0-D3(BJ)": 27.2, "r²SCAN-D4": 27.6, "LC-ωPBE-D3(BJ)": 27.9, "ωB97M-V in C-PCM": 26.4}, {"member": "GeH₂(OH)–SiH₃", "ωB97M-V": 82.8, "PBE0-D3(BJ)": 85.8, "r²SCAN-D4": 90.5, "LC-ωPBE-D3(BJ)": 98.7, "ωB97M-V in C-PCM": 75.4}, {"member": "GeH₂(OH)–GeH₃", "ωB97M-V": 69.6, "PBE0-D3(BJ)": 66.9, "r²SCAN-D4": 64.4, "LC-ωPBE-D3(BJ)": 77.2, "ωB97M-V in C-PCM": 53.2}], "agreement": {"margin": 4.0, "all methods": {"on_each_member's_sign": {"agree": 4, "disagree": 0}, "on_each_pair's_order": {"agree": 5, "disagree": 0, "too_close_to_tell": 1}}, "PBE0-D3(BJ) against ωB97M-V": {"on_each_member's_sign": {"agree": 4, "disagree": 0}, "on_each_pair's_order": {"agree": 5, "disagree": 0, "too_close_to_tell": 1}, "mean_difference": 0.75, "mean_absolute_difference_as_percent_of_the_mean_size": 4.2, "mean_absolute_difference_in_changes_between_members_as_percent_of_their_mean_size": 9.8}, "r²SCAN-D4 against ωB97M-V": {"on_each_member's_sign": {"agree": 4, "disagree": 0}, "on_each_pair's_order": {"agree": 5, "disagree": 0, "too_close_to_tell": 1}, "mean_difference": 0.65, "mean_absolute_difference_as_percent_of_the_mean_size": 6.3, "mean_absolute_difference_in_changes_between_members_as_percent_of_their_mean_size": 19.0}, "LC-ωPBE-D3(BJ) against ωB97M-V": {"on_each_member's_sign": {"agree": 4, "disagree": 0}, "on_each_pair's_order": {"agree": 5, "disagree": 0, "too_close_to_tell": 1}, "mean_difference": 7.25, "mean_absolute_difference_as_percent_of_the_mean_size": 13.8, "mean_absolute_difference_in_changes_between_members_as_percent_of_their_mean_size": 23.8}, "ωB97M-V in C-PCM against ωB97M-V": {"on_each_member's_sign": {"agree": 4, "disagree": 0}, "on_each_pair's_order": {"agree": 5, "disagree": 0, "too_close_to_tell": 1}, "mean_difference": -7.72, "mean_absolute_difference_as_percent_of_the_mean_size": 14.7, "mean_absolute_difference_in_changes_between_members_as_percent_of_their_mean_size": 23.2}}}]}